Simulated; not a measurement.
{"formula": "Ca3Gd4O9", "space_group": "R3", "property": "altermagnetism and spin splitting", "method": {"name": "r²SCAN", "program": "dft", "known_error": "Its classing of a given order agreed with a second analysis for all 137 antiferromagnets in our tests, so it is as sure as the calculated order and structure."}, "notes": ["These values belong to the calculated collinear order, which may well not be the real one, and another order would have others.", "The remaining notes are on the crystal's structure and ground state.", "The gap in r²SCAN is typically 20 to 30% too narrow, by our tests.", "r²SCAN can choose the wrong magnetic order, or give one to a crystal that really has none."], "caution": "The crystal's structure or ground state is in some doubt; see the notes after the results.", "structure": {"cell": {"a": 5.839, "c": 25.448}, "sites": [["Ca", "3a", 0, 0, 0], ["Ca", "3a", 0, 0, 0.1812], ["Ca", "3a", 0, 0, 0.5651], ["Gd", "3a", 0, 0, 0.3083], ["Gd", "3a", 0, 0, 0.4352], ["Gd", "3a", 0, 0, 0.7424], ["Gd", "3a", 0, 0, 0.8732], ["O", "9b", 0.0231, 0.6507, 0.0372], ["O", "9b", 0.0411, 0.3372, 0.9236], ["O", "9b", 0.0437, 0.7079, 0.4849]], "relaxed_in": "r²SCAN", "starting_structure": "a guess, made by putting other elements into a known structure and scaling its cell"}, "values": {"is_altermagnet": false, "largest_spin_moment_within_a_sphere_μB": 6.83}, "ground_state": {"method": "r²SCAN", "program": "dft", "energy_above_hull_meV_per_atom": 143, "magnetic_order": "antiferromagnetic", "kind_of_order_is_decided_in_this_method": false}, "notes_on_the_results": {"notes": ["In the calculated order, spins are opposed in all of the Gd1–Gd2 pairs at 3.23 Å and in all of the Gd3–Gd4 pairs at 3.33 Å. An element's sites are numbered as they come in the structure. The real crystal's pattern can be another.", "It isn't an altermagnet, since a translation takes one spin's atoms to the other's, which makes the two spins' bands the same at every k-point. None of the orders that were searched is one.", "The remaining notes are on the crystal's structure and ground state.", "The crystal's relaxation moved far from the starting structure.", "The magnetic order is undecided, since the lowest states are too close to rank with confidence.", "The gap depends on the order: in r²SCAN and on the same k-points, another state, with a net moment of 14.0 μB per formula unit, has a gap that is 0.17 eV narrower."]}}